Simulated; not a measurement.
{"formula": "Fr2TlF5", "space_group": "P4/mmm", "property": "Bader charges", "method": {"name": "r²SCAN, with Bader's analysis of the density", "program": "our DFT code", "known_error": "In our tests on over 100 crystals, our DFT code's and VASP's mean charges of an element differed by 0.01 e in the median, and by about 0.3 e at most, in perchlorates, where our DFT code's match a calculation with all the electrons."}, "notes": ["A Bader charge is not an oxidation state: in a salt it's usually smaller, and in an alloy it also counts how the atoms share the space.", "Our own script averages the atoms' charges, and gives any maximum of the density on a bond between two like atoms of a non-metal or metalloid to those atoms.", "The values leave out spin–orbit coupling.", "The remaining notes are on the crystal's structure and ground state.", "Nearly all the compounds of Fr from which the hull is built are copies of like elements' compounds, so a missing competing phase is likelier than usual.", "The gap of a halide in r²SCAN is typically 25 to 35% too narrow, by our tests."], "values": {"mean_charges_e": {"Fr": 0.94, "Tl": 1.89, "F": -0.76}, "mean_basin_volumes_Å3": {"Fr": 40.8, "Tl": 14.6, "F": 17.2}}, "structure": {"cell": {"a": 6.774, "c": 4.464}, "sites": [["Fr", "2e", 0, 0.5, 0.5], ["Tl", "1a", 0, 0, 0], ["F", "1b", 0, 0, 0.5], ["F", "4j", 0.223, 0.223, 0]], "relaxed_in": "r²SCAN", "starting_structure": "a guess, made by putting other elements into another crystal's structure, with its cell estimated from like compounds, by learned potentials and a fit to DFT's volumes"}, "ground_state": {"method": "r²SCAN", "program": "our DFT code", "energy_above_hull_meV_per_atom": 0, "magnetic_order": "none"}, "notes_on_the_results": {"notes": ["The basins leave out 11% of the cell, where the density is under 0.001 electrons per bohr³."]}, "run_times": {"this_property": ["Our DFT code, r²SCAN single point with Bader charges (8 atoms, 180 k-points): 29 s on 4 vCPUs (Intel Xeon)."]}}